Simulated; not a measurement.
{"reaction": "MoOF4 + Si(OSiH3)3 → MoOF3 + SiF(OSiH3)3", "site": "Si(OSiH3)3 stands for an E′ centre, which is a threefold Si with an unpaired electron. The surface is silica.", "what": "Abstraction. It breaks Mo–F, and makes Si–F.", "about": "In area-selective deposition, unwanted growth often starts at a few sites or flaws of the surface that should stay bare. This is one first reaction at such a site, of a precursor, a fragment of one, an inhibitor, a co-reactant or a by-product. The second reactant is a small molecule that stands for one site of a surface, and its other groups only cap the bonds that would go on into the solid. It's free in the gas, so it lacks the solid's stiffness, crowding and neighbouring sites, and a cap that bends round and binds can set a value or a trend. Each molecule is taken as a monomer, though some dimerise, as many of Al's do. The entropies and rates are those of two free molecules, so they don't give a chance of sticking to a surface. The reaction was listed by rule, so the same pair may react faster in another way, and its molecules may never have been made. A complex may be held by a cap, and needn't be the lowest. Formulas show which atoms were joined at the start, and no multiple bonds.", "method": {"program": "PySCF 2.15.1, in Gaussian basis sets with density fitting. Elements beyond Kr have scalar-relativistic core potentials, and lighter ones no relativity.", "search": "The learned potential OrbMol-v2 searched each molecule's shapes, conformers and spins. It sought the path from random guesses with the bonds half made, and by drawing the free molecules together, and followed each saddle down on both sides. Isomers of one complex are taken to interconvert freely.", "structures": "The lowest few forms of each molecule and the lowest path's saddles were relaxed in ωB97X-D3(BJ), in def2-TZVP with def2-SVP on C and H. So were that path's intermediates, and the reactants' complex and the deepest one where the potential binds them by over 34 kJ/mol, in one whole spin. That functional also gave the harmonic vibrations (by finite differences), the dipoles, the Mayer bond orders and the Hirshfeld charges, whose free atoms are spherical, spin-restricted Hartree–Fock ones.", "energies": "Single points on those structures in def2-TZVPD, with no counterpoise correction. ωB97M-V is the main method, and each molecule has the spin that is lowest in it. Open shells are unrestricted, and so is a singlet saddle, pair's complex or molecule with a partly filled d shell, where ωB97X-D3(BJ) finds that lower. Those states were tested for stability only in that functional, from which the others start. The d⁰ molecules of Cr, Ru and Os were tested too, unless a doubt says otherwise, but are taken as open shells only where all four functionals prefer that by 8 kJ/mol or more, since exact exchange favours it. Other singlet molecules are restricted and untested. r²SCAN has no exact exchange, and usually puts barriers too low. Spin–orbit coupling is left out, but for the levels of free O, OH and halogen atoms, which are from separate first-order PBE0 runs in our DFT code.", "CCSD(T)": "On restricted Hartree–Fock orbitals with a frozen core, in def2-TZVPP, plus MP2's change on going to def2-QZVPP. It isn't extrapolated to a complete basis. Transition metals' outer s and p shells, and the d shells of Ga to Br and In to I, are correlated in these valence bases with no counterpoise correction, which overbinds their saddles and complexes (by up to 26 kJ/mol, or 39%, in a few tests in MP2).", "thermal_terms": "Ideal gases at 1 bar, of rigid rotors with unscaled harmonic vibrations, each in one conformer. The entropy of modes under about 100 cm⁻¹ is damped by Grimme's formula. All the methods share these terms.", "rates": "Transition-state theory from the free reactants over each saddle, with Eckart's tunnelling. That is in series with their meeting, as hard spheres 5 Å across, and with the products' parting, by detailed balance with such a meeting (or for a single product, with its falling apart at kT/h). They're forward rates, in the limit of high pressure, with any complex in a steady state. An error of 10 kJ/mol changes one eightfold at 300 °C. The shared entropies' error can be tenfold too, and isn't in the spread."}, "known_errors": ["Against measurements on small molecules, ωB97M-V missed three of our five marks. Its reaction enthalpies are off by 7 kJ/mol on average (8%) in 27 cases with no transition metal, which passed, and by 20 (24%) in 14 with one, which missed. Its 16 rates of abstraction are off threefold on average, which passed. Its 12 other rates are off twentyfold, and their changes between like cases by 106%, which missed. The worst are its only two of transition metals: Ti(NMe2)4 with NH3 is ten million times too slow, for no known reason, and Fe(CO)4 with H2, which changes spin, 20,000 times too fast. Its 20 activation energies are off by 7 kJ/mol (42%), which missed. In that order CCSD(T), which lacks that Ti case, is off by 6%, 16%, elevenfold, eightfold and 21%. Four more cases have no calculated rate. Nearly all the rates are of silanes and germanes, and none is of Mo, W, Ru, Rh or Ir, nor of an exchange between centres, a silylation, an addition to an oxo or a transfer of O.", "In 47 random cases with a rate, most of them small, a separate search from other random starts gave one over ten times higher in 1 (2%), by 300,000 times, and over ten times lower in 2.", "DFT refines only the potential's lowest saddle for a stage, unless that fails. ", "No site's model was checked against a measurement on a surface. So a small difference between two sites may be chance."], "molecules": {"MoOF4": {"spin": "singlet", "reacting_bonds": ["Mo–F 1.84 Å, order 0.90"], "charges_e": ["Mo +1.13"], "dipole_D": 0.24, "symmetry_number": 4}, "Si(OSiH3)3": {"spin": "doublet", "dipole_D": 0.33, "symmetry_number": 3}, "MoOF3": {"spin": "doublet", "charges_e": ["Mo +1.05"], "dipole_D": 1.41, "symmetry_number": 1}, "SiF(OSiH3)3": {"spin": "singlet", "reacting_bonds": ["Si–F 1.58 Å, order 1.22"], "charges_e": ["Si +0.63"], "dipole_D": 2.32, "symmetry_number": 3}}, "reaction_enthalpy_at_298_K_kJ_mol": {"ωB97M-V": -276.8, "PW6B95-D3(BJ)": -258.7, "PBE0-D3(BJ)": -243.1, "r²SCAN-D4": -199.0, "CCSD(T)": -262.6, "range": "77.8 kJ/mol, 31% of their mean size", "signs": "agree"}, "of_which_zero_point_kJ_mol": 1.6, "reaction_entropy_at_298_K_J_mol_K": 11.2, "ωB97M-V_reaction_free_energy_at_1_bar_kJ_mol": {"100 °C": -281.1, "200 °C": -282.5, "300 °C": -283.9, "400 °C": -285.3}, "paths": [{"whole_spin": "doublet", "tries": 88, "path": "The lowest found. A lower one may exist.", "stages": [{"no_barrier": "On the potential the free reactants can fall together into the products' complex with no barrier. ωB97X-D3(BJ) single points at 17 places on that approach, from +6 to -364 kJ/mol over those molecules in their lowest spins, show none over 4 kJ/mol, though one between two of them wouldn't show, and that functional and basis tend to bind more than ωB97M-V does."}], "lowest_complexes_found": [{"what": "the products' complex", "enthalpy_over_the_free_reactants_at_298_K_kJ_mol": {"ωB97M-V": -375.0, "PW6B95-D3(BJ)": -356.4, "PBE0-D3(BJ)": -334.0, "r²SCAN-D4": -293.4, "range": "81.6 kJ/mol, 24% of their mean size", "signs": "agree"}, "entropy_at_298_K_J_mol_K": -200.7, "parting": ["Mo–F 3.66 Å, order 0.00"], "forming": ["Si–F 1.58 Å, order 1.24"], "other_bonds_between_the_two": ["Mo–O 2.18 Å, order 0.28"], "charge_on_the_first_reactants_atoms_e": -0.3, "spin_on_them": 0.98}, {"what": "the reactants' complex", "enthalpy_over_the_free_reactants_at_298_K_kJ_mol": {"ωB97M-V": -54.9, "PW6B95-D3(BJ)": -56.4, "PBE0-D3(BJ)": -45.4, "r²SCAN-D4": -49.9, "range": "11.0 kJ/mol, 21% of their mean size", "signs": "agree"}, "entropy_at_298_K_J_mol_K": -184.9, "parting": ["Mo–F 1.85 Å, order 0.88"], "forming": ["Si–F 2.94 Å, order 0.02"], "other_bonds_between_the_two": ["Mo–O 2.43 Å, order 0.21"], "charge_on_the_first_reactants_atoms_e": -0.03, "spin_on_them": 0.02}]}], "rates": {"no_saddle": "The methods enter only by the reaction's free energy, so their agreement says nothing of the rate's error.", "°C": [100, 200, 300, 400], "log10_rate_constant_cm3_per_molecule_and_s": {"hard spheres": [-9.6, -9.6, -9.5, -9.5]}, "ωB97M-V_log10_chance_per_collision": [0.0, 0.0, 0.0, 0.0], "ωB97M-V_limited_at_300_°C_by": "the reactants' meeting, so this is only a ceiling, and the need to line up can make the real rate far lower"}, "run_times": ["search over shapes, conformers and spins, with the learned potential OrbMol-v2, 4 runs (5 to 17 atoms): 19 to 60 s each on 4 vCPUs (AMD EPYC, Intel Xeon).", "ωB97X-D3(BJ) relaxations and vibrations, and single points in four functionals, in PySCF, 2 runs (6 to 16 atoms): 175 to 1,794 s each on 8 vCPUs (AMD EPYC).", "ωB97X-D3(BJ) relaxations and vibrations, and single points in four functionals, in PySCF, 2 runs (5 to 17 atoms): 422 to 857 s each on 16 vCPUs (AMD EPYC).", "search for a reaction's path, with the learned potential OrbMol-v2 (22 atoms): 491 s on 16 vCPUs (AMD EPYC).", "ωB97X-D3(BJ) single points along a path, in PySCF (22 atoms): 4,265 s on 32 vCPUs (AMD EPYC).", "ωB97X-D3(BJ) relaxation of a complex, its vibrations, and single points in four functionals, in PySCF, 2 runs (22 atoms): 4,699 to 6,500 s each on 32 vCPUs (AMD EPYC, Intel Xeon).", "CCSD(T) in a triple-zeta basis, and MP2 in that and a quadruple-zeta one, in PySCF, 2 runs (5 to 6 atoms): 485 to 1,350 s each on 8 vCPUs (AMD EPYC).", "CCSD(T) in a triple-zeta basis, and MP2 in that and a quadruple-zeta one, in PySCF, 2 runs (16 to 17 atoms): 2,596 to 6,995 s each on 32 vCPUs (AMD EPYC)."]}